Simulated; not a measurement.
{"formula": "Sc2MnSn2", "space_group": "C2/m", "property": "altermagnetism and spin splitting", "method": {"name": "r²SCAN", "program": "dft", "known_error": "Its classing of a given order agreed with a second analysis for all 137 antiferromagnets in our tests, so it is as sure as the calculated order and structure."}, "notes": ["In the calculated order, spins are opposed in all of the Mn–Mn pairs at 3.68 Å and in none at 4.38 Å. The real crystal's pattern can be another.", "The values leave out spin–orbit coupling.", "The remaining notes are on the crystal's structure and ground state.", "r²SCAN can give a metal moments that are too large, or that the real one lacks, and can choose the wrong order."], "structure": {"cell": {"a": 10.898, "b": 4.382, "c": 10.277, "beta": 116.11}, "sites": [["Sc", "4i", 0.0016, 0, 0.1707], ["Sc", "4i", 0.1766, 0, 0.6085], ["Mn", "4i", 0.2896, 0, 0.1571], ["Sn", "4i", 0.3532, 0, 0.9259], ["Sn", "4i", 0.4581, 0, 0.6152]], "relaxed_in": "r²SCAN", "starting_structure": "a guess, made by putting other elements into a known structure and scaling its cell"}, "values": {"is_altermagnet": false, "largest_spin_moment_within_a_sphere_μB": 3.72}, "ground_state": {"method": "r²SCAN", "program": "dft", "energy_above_hull_meV_per_atom": 60, "magnetic_order": "antiferromagnetic"}, "notes_on_the_results": {"notes": ["It isn't an altermagnet, since an inversion takes one spin's atoms to the other's, which makes the two spins' bands the same at every k-point. None of the orders that were searched is one."]}}